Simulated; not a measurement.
{"formula": "ZrTi6Sb6", "space_group": "P6/mmm", "property": "orbital make-up of the electronic states", "method": {"name": "r²SCAN, with Löwdin's projections of the states", "program": "our DFT code", "known_error": "In our tests on 61 crystals, our DFT code and VASP agreed within 0.05 eV on a centre and 1 point on a share nine times in ten, but another choice of orbitals often changes a share by 10 to 60% of itself, and typically moves a centre by 0.1 eV, or by 0.3 for an early metal's d and 0.7 for a metal's p."}, "notes": ["Our DFT code projects the states on free atoms' orbitals, made orthogonal by Löwdin's method, and our own script averages over energy, so counts and shares are approximate.", "A shell's centre is the mean energy of the middle 80% of its filled states, over all its element's atoms, and its marks are the means around their 10% and 90% points. Its count includes its share of the bonds, so a formally empty shell has one too.", "Energies are from the Fermi level, and states are counted down to −17 eV. A shell may have gaps between its marks, so its centre is a mean and needn't be a level. Weight in a distant band can pull a mark far out, and the centre too.", "Densities of states are of both spins, and are converged to about 5%, except beside narrow peaks and in dips. Those at the Fermi level are averaged over about 0.1 eV, so beside a steep edge they take in its tail.", "The rest of the states lies in shells that aren't named, such as most elements' outer s, or in no orbital, as between the atoms. Most metals' empty p shells aren't projected on, so their neighbours' counts and shares take in part of that weight.", "These states are calculated without spin–orbit coupling, which would split Sb 5p."], "structure": {"cell": {"a": 5.676, "c": 9.308}, "sites": [["Zr", "1a", 0, 0, 0], ["Ti", "6i", 0.5, 0, 0.2517], ["Sb", "2c", "1/3", "2/3", 0], ["Sb", "2d", "1/3", "2/3", 0.5], ["Sb", "2e", 0, 0, 0.3119]], "relaxed_in": "r²SCAN", "starting_structure": "a guess, made by putting other elements into another crystal's structure, and relaxing or resizing it with learned potentials"}, "values": {"filled_shells": {"Zr 4d": {"electrons_per_atom": 3.3, "centre_eV": -2.31, "lower_mark_eV": -6.6, "upper_mark_eV": -0.6}, "Ti 3d": {"electrons_per_atom": 3.1, "centre_eV": -1.88, "lower_mark_eV": -5.1, "upper_mark_eV": -0.5}, "Sb 5s": {"electrons_per_atom": 1.6, "centre_eV": -10.35, "lower_mark_eV": -11.9, "upper_mark_eV": -6.9}, "Sb 5p": {"electrons_per_atom": 3.6, "centre_eV": -3.85, "lower_mark_eV": -6.2, "upper_mark_eV": -1.7}}, "states_at_the_fermi_level_per_eV_per_atom": 0.4, "mean_states_per_eV_per_atom_in_ranges_from_the_fermi_level": {"−1.5 to 0 eV": 0.64, "−0.3 to 0 eV": 0.29, "0 to 0.3 eV": 0.71, "0 to 1.5 eV": 0.9}, "shares_at_the_fermi_level_percent": {"Ti 3d": 70, "Sb 5p": 12, "Zr 4d": 10, "Sb 5s": 1, "the rest": 7}, "states_at_the_fermi_level_per_eV_per_atom_of_its_element": {"Zr 4d": 0.51, "Ti 3d": 0.61, "Sb 5s": 0.009, "Sb 5p": 0.1}}, "ground_state": {"method": "r²SCAN", "program": "our DFT code", "energy_above_hull_meV_per_atom": 0, "magnetic_order": "none"}, "notes_on_the_results": {"notes": ["Within 1.5 eV of the Fermi level the density of states, per eV and atom and averaged over about 0.1 eV, is highest (1.19) at the upper end of that range. Within 1.5 eV of the Fermi level it is lowest (0.27) at −0.20 eV."]}, "run_times": {"this_property": ["Our DFT code, r²SCAN single point with density of states (13 atoms, 196 k-points, 1,372-point k-mesh for the density of states): 19 s on 16 vCPUs (AMD EPYC)."]}}